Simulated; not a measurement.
{"material": "P2₁/c LaVO₄(010) on P-4m2 InGaP₂(112) [zincblende (110)]", "family": "junctions of semiconductors and insulators", "design": {"substrate": "InGaP2", "film": "LaVO4", "fit": 1}, "method": "One abrupt interface between two stoichiometric slabs in vacuum, at 0 K, with the film strained to the substrate. Indices are on the axes of each space group's standard setting. Each crystal was relaxed beforehand in r²SCAN+rVV10 in VASP. The learned potential PET-MAD ranked its faces and endings, and with D3 chose the arrangement, and but for magnetic metals and some other magnets set the film's thinning and inner displacements and each slab's far face, which DFT holds as they are. r²SCAN+rVV10 in our DFT code (PAW, 480 eV, dipole correction) relaxed up to 6 Å on each side of the interface, and the same atoms of each slab alone, for up to three pairs of endings. The values are those of the pair with the highest work of separation less the cost of its two cuts, which is the potential's less what the bare slabs gain in DFT. Band edges are those of the unstrained bulk crystals in HSE06, plus any spin–orbit shift from r²SCAN in VASP, lined up by the atoms' potentials in each slab's middle, and followed to the interface along any field there.", "check_against_measurements": {"summary": "The valence offsets were compared with published measurements on 103 pairs, whatever face was measured, and the conduction offsets on 40, many of them derived from measured gaps. They were 0.91 and 0.93 eV off (root mean square). Half of the valence offsets were within 0.38 eV, but 19 missed by over 1 eV, and the worst by 3.9 eV. Sorted afterwards, those with a face that is said to be made neutral by a partly filled plane, or with a warning of a field, did no better than predicting no change, and those with a gap of over 6 eV were about 1.2 eV off. The work and the dipole are unchecked. About a fifth of the library was added after this comparison: most of its magnets, ordered alloys and semimetals, every crystal of over 24 atoms, and those with Pr, Nd or a noble gas.", "properties": {"valence offset": {"bar": "missed, with a mean error in a change of 0.92 eV, against a bar of 0.35 and 1.76 for predicting no change", "least_change_taken_as_resolved": "0.95 eV"}, "conduction offset": {"bar": "missed, with a mean error in a change of 0.70 eV, against a bar of 0.35 and 1.42 for predicting no change", "least_change_taken_as_resolved": "0.95 eV"}}}, "warnings": ["InGaP₂ is a small ordered cell, which stands for a crystal whose mixed atoms are usually disordered. Its gap and band edges may differ from a random one's by a few tenths of an eV.", "Nothing tests how far the two crystals would react in time, or whether this interface could be grown. Other faces, endings or oxygen contents can give very different values."], "caution": "Some of these results are doubtful; see the notes after them.", "substrate": {"formula": "InGaP2", "space_group": "P-4m2", "lattice_lengths_A": [3.985, 3.985, 5.709], "face": "(112)", "cells_in_the_ending": 1, "outer_planes_before_relaxing": "InGaP₂, InGaP₂ at 2.1 Å", "on_the_relaxed_bare_face": "each element's outermost atom lies at a depth of 0.0 Å for P, 0.7 Å for In and 0.8 Å for Ga", "hse06_gap_eV": 1.78, "r2scan_rvv10_gap_without_spin_orbit_coupling_eV": 1.39, "spin_orbit_coupling_included": true, "bare_ionisation_energy_eV": 5.57, "bare_electron_affinity_eV": 3.79}, "film": {"formula": "LaVO4", "space_group": "P2_1/c", "lattice_lengths_A": [6.707, 7.258, 8.361], "face": "(010)", "cells_in_the_ending": 1, "outer_planes_before_relaxing": "O, O at 0.8 Å, LaVO at 1.2 Å, O at 1.6 Å (the cut goes through a plane of O₂, and leaves it partly filled, with O)", "on_the_relaxed_bare_face": "each element's outermost atom lies at a depth of 0.0 Å for O, 1.0 Å for V and 1.2 Å for La", "note": "The lattice lengths are the unstrained crystal's, and the bare levels the strained film's.", "hse06_gap_eV": 5.12, "r2scan_rvv10_gap_without_spin_orbit_coupling_eV": 3.9, "spin_orbit_coupling_included": true, "bare_ionisation_energy_eV": 8.39, "bare_electron_affinity_eV": 3.27}, "fit": "2 cells of LaVO₄(010) on 2 of InGaP₂(112), with [001] along [11-1], in 90.4 Å² and 208 atoms; the film is strained by +4.3% and −4.6% in the plane and +0.9% along its normal", "values": {"valence_offset_eV": -3.46, "conduction_offset_eV": -0.13, "work_of_separation_J_per_m2": 0.82, "shortest_distance_across_A": 2.0, "interface_dipole_eV": -0.64, "alignment": "between types I and II, as the two conduction edges are nearly level"}, "standard_errors": {}, "definitions": {"valence_offset_eV": "The film's valence edge less the substrate's.", "conduction_offset_eV": "The film's conduction edge less the substrate's.", "work_of_separation_J_per_m2": "The energy to part the interface into two relaxed slabs, with the film still strained.", "shortest_distance_across_A": "The shortest distance between an atom of the substrate and one of the film.", "interface_dipole_eV": "How far joining raises the film's levels against the substrate's, from where a common vacuum level puts them."}, "search": ["the learned potential PET-MAD, with D3's dispersion, relaxed 32 placings, and has a work of separation of 0.84 J/m² for this one", "InGaP₂ ends, before relaxing and in one cell of its face, in InGaP₂, InGaP₂ at 2.1 Å", "LaVO₄ ends, before relaxing and in one cell of its face, in O, O at 0.8 Å, LaVO at 1.2 Å, O at 1.6 Å (the cut goes through a plane of O₂, and leaves it partly filled, with O)", "InGaP₂'s indices are on its ordered cell's axes, and its (112) is the (110) face of its parent zincblende"], "other_endings": [], "bonding": "shortest distance across 2.00 Å (O–Ga, the film's atom first); contacts within 1.17 times their covalent radii and 0.7 Å of both atoms' shortest: O–Ga 2.2 per nm² at 2.00–2.06 Å, O–In 2.2 per nm² at 2.24–2.27 Å, La–P 4.4 per nm² at 3.09–3.43 Å", "structure": {"cell_A": [[0.0, 8.022, 0.0], [-11.27, 0.0, 0.0], [0.0, 0.0, 53.76]], "symbols": "P In Ga P P In Ga P P In Ga P P In Ga P P In Ga P P In Ga P P In Ga P P In Ga P P In Ga P P In Ga P P In Ga P P In Ga P P In Ga P P In Ga P P In Ga P P In Ga P P In Ga P P In Ga P P In Ga P P In Ga P P In Ga P P In Ga P O O O La V O O V La O O O O O O La V O O V La O O O O O O La V O O V La O O O O O O La V O O V La O O O O O O La V O O V La O O O O O O La V O O V La O O O O O O La V O O V La O O O O O O La V O O V La O O O O O O La V O O V La O O O O O O La V O O V La O O O", "substrate_atoms": 88, "positions_from_the_learned_potential_A": [[-1.46, 1.66, 7.02], [-6.01, 3.82, 7.68], [-6.04, 7.75, 7.75], [-1.68, 5.89, 7.17], [-4.23, 7.71, 9.24], [-2.82, 1.78, 9.19], [-2.83, 5.79, 9.27], [-4.22, 3.87, 9.41], [-1.42, 5.73, 11.22], [-5.65, 7.84, 11.34], [-5.65, 3.8, 11.34], [-1.45, 1.89, 11.37], [-4.23, 3.74, 13.23], [-2.82, 5.83, 13.32], [-2.82, 1.82, 13.32], [-4.23, 7.92, 13.4], [-1.41, 1.76, 15.24], [-5.64, 3.85, 15.32], [-5.64, 7.86, 15.32], [-1.41, 5.95, 15.41], [-4.23, 7.8, 17.24], [-2.82, 1.87, 17.33], [-2.82, 5.89, 17.33], [-4.23, 3.97, 17.41], [-1.41, 5.83, 19.25], [-5.64, 7.92, 19.33], [-5.64, 3.91, 19.33], [-1.41, 1.99, 19.42], [-4.23, 3.85, 21.25], [-2.82, 5.94, 21.34], [-2.82, 1.93, 21.34], [-4.23, 0.01, 21.42], [-1.42, 1.87, 23.23], [-5.66, 3.95, 23.33], [-5.65, 7.95, 23.33], [-1.41, 6.04, 23.45], [-4.18, 7.87, 25.2], [-2.88, 1.99, 25.28], [-2.78, 5.94, 25.44], [-4.27, 4.09, 25.41], [-1.56, 5.82, 27.49], [-5.73, 0.0, 27.13], [-5.81, 4.12, 27.22], [-1.53, 2.07, 27.34], [-7.09, 1.66, 7.02], [-0.38, 3.82, 7.68], [-0.4, 7.75, 7.75], [-7.32, 5.89, 7.17], [-9.87, 7.71, 9.24], [-8.45, 1.78, 9.19], [-8.46, 5.79, 9.27], [-9.86, 3.87, 9.41], [-7.05, 5.73, 11.22], [-0.02, 7.84, 11.34], [-0.02, 3.8, 11.34], [-7.09, 1.89, 11.37], [-9.86, 3.74, 13.23], [-8.45, 5.83, 13.32], [-8.45, 1.82, 13.32], [-9.86, 7.92, 13.4], [-7.04, 1.76, 15.24], [-0.0, 3.85, 15.32], [-0.0, 7.86, 15.32], [-7.04, 5.95, 15.41], [-9.86, 7.8, 17.24], [-8.45, 1.87, 17.33], [-8.45, 5.89, 17.33], [-9.86, 3.97, 17.41], [-7.04, 5.83, 19.25], [-0.0, 7.92, 19.33], [-0.0, 3.91, 19.33], [-7.04, 1.99, 19.42], [-9.86, 3.85, 21.25], [-8.45, 5.94, 21.34], [-8.45, 1.93, 21.34], [-9.86, 0.01, 21.42], [-7.07, 1.85, 23.29], [-11.26, 3.95, 23.36], [-0.01, 7.98, 23.33], [-7.06, 6.05, 23.41], [-9.86, 7.93, 25.23], [-8.38, 1.97, 25.5], [-8.47, 6.02, 25.34], [-9.8, 4.06, 25.41], [-7.26, 6.01, 27.33], [-0.23, 7.94, 27.13], [-0.13, 3.94, 27.13], [-7.03, 2.12, 27.66], [-9.52, 4.66, 46.74], [-5.19, 3.19, 46.39], [-9.28, 1.66, 45.57], [-7.67, 3.51, 45.72], [-4.92, 1.64, 45.81], [-6.59, 1.2, 45.58], [-0.97, 1.56, 45.11], [-10.61, 1.79, 44.51], [-7.97, 7.67, 44.4], [-9.64, 5.88, 44.34], [-10.74, 3.38, 43.99], [-7.76, 3.56, 43.29], [-10.07, 0.77, 43.25], [-7.02, 0.95, 42.6], [-8.27, 6.63, 42.12], [-9.87, 4.7, 42.17], [-7.11, 2.54, 42.06], [-5.49, 2.78, 41.61], [-11.13, 2.83, 41.24], [-1.49, 2.52, 40.83], [-9.87, 0.68, 40.76], [-8.26, 2.58, 40.77], [-1.38, 0.9, 40.37], [-9.96, 4.85, 39.64], [-7.83, 7.51, 39.61], [-5.13, 3.44, 38.88], [-9.52, 1.75, 38.48], [-7.91, 3.66, 38.49], [-5.02, 1.82, 38.42], [-6.65, 1.51, 38.0], [-1.01, 1.51, 37.59], [-10.65, 1.82, 37.17], [-7.91, 7.67, 37.1], [-9.52, 5.76, 37.11], [-10.76, 3.44, 36.71], [-7.82, 3.5, 35.98], [-9.96, 0.84, 35.95], [-7.02, 0.9, 35.22], [-8.25, 6.59, 34.82], [-9.86, 4.69, 34.83], [-7.12, 2.52, 34.75], [-5.48, 2.81, 34.36], [-11.14, 2.82, 33.9], [-1.5, 2.53, 33.51], [-9.89, 0.71, 33.46], [-8.24, 2.59, 33.43], [-1.35, 0.91, 33.06], [-9.92, 4.77, 32.38], [-7.88, 7.58, 32.36], [-5.13, 3.42, 31.58], [-9.35, 1.88, 30.89], [-7.77, 3.73, 31.15], [-4.91, 1.78, 31.16], [-6.5, 1.4, 30.67], [-0.86, 1.75, 30.45], [-10.61, 1.9, 29.7], [-8.07, 7.75, 29.93], [-9.26, 5.62, 30.04], [-10.6, 3.4, 28.88], [-10.16, 0.48, 28.79], [-3.89, 0.65, 46.74], [-10.82, 7.2, 46.39], [-3.64, 5.67, 45.57], [-2.03, 7.52, 45.72], [-10.55, 5.65, 45.81], [-0.96, 5.21, 45.58], [-6.61, 5.57, 45.11], [-4.98, 5.8, 44.51], [-2.34, 3.65, 44.4], [-4.01, 1.87, 44.34], [-5.1, 7.39, 43.99], [-2.13, 7.57, 43.29], [-4.43, 4.78, 43.25], [-1.39, 4.96, 42.6], [-2.63, 2.62, 42.12], [-4.24, 0.69, 42.17], [-1.48, 6.55, 42.06], [-11.12, 6.79, 41.61], [-5.5, 6.84, 41.24], [-7.12, 6.53, 40.83], [-4.23, 4.69, 40.76], [-2.62, 6.6, 40.77], [-7.02, 4.91, 40.37], [-4.32, 0.84, 39.64], [-2.19, 3.5, 39.61], [-10.76, 7.45, 38.88], [-3.89, 5.76, 38.48], [-2.27, 7.67, 38.49], [-10.65, 5.83, 38.42], [-1.01, 5.52, 38.0], [-6.65, 5.52, 37.59], [-5.02, 5.83, 37.17], [-2.28, 3.66, 37.1], [-3.89, 1.75, 37.11], [-5.13, 7.45, 36.71], [-2.18, 7.51, 35.98], [-4.32, 4.85, 35.95], [-1.39, 4.91, 35.22], [-2.61, 2.58, 34.82], [-4.23, 0.68, 34.83], [-1.49, 6.53, 34.75], [-11.12, 6.82, 34.35], [-5.49, 6.83, 33.9], [-7.13, 6.56, 33.52], [-4.26, 4.71, 33.46], [-2.61, 6.61, 33.43], [-7.01, 4.93, 33.06], [-4.24, 0.77, 32.37], [-2.25, 3.53, 32.34], [-10.63, 7.44, 31.54], [-3.7, 5.76, 30.96], [-2.19, 7.74, 31.18], [-10.54, 5.78, 31.16], [-0.89, 5.49, 30.66], [-6.5, 5.83, 30.46], [-4.94, 5.86, 29.77], [-2.35, 3.73, 29.87], [-3.64, 1.68, 30.03], [-4.73, 7.33, 28.99], [-4.63, 4.46, 28.76]], "relaxed_positions_A": [[-1.46, 1.66, 7.02], [-6.01, 3.82, 7.68], [-6.04, 7.75, 7.75], [-1.68, 5.89, 7.17], [-4.23, 7.71, 9.24], [-2.82, 1.78, 9.19], [-2.83, 5.79, 9.27], [-4.22, 3.87, 9.41], [-1.42, 5.73, 11.22], [-5.65, 7.84, 11.34], [-5.65, 3.8, 11.34], [-1.45, 1.89, 11.37], [-4.23, 3.74, 13.23], [-2.82, 5.83, 13.32], [-2.82, 1.82, 13.32], [-4.23, 7.92, 13.4], [-1.41, 1.76, 15.24], [-5.64, 3.85, 15.32], [-5.64, 7.86, 15.32], [-1.41, 5.95, 15.41], [-4.23, 7.8, 17.24], [-2.82, 1.87, 17.33], [-2.82, 5.89, 17.33], [-4.23, 3.97, 17.41], [-1.41, 5.83, 19.25], [-5.64, 7.92, 19.33], [-5.64, 3.91, 19.33], [-1.41, 1.99, 19.42], [-4.23, 3.85, 21.25], [-2.82, 5.94, 21.34], [-2.82, 1.93, 21.34], [-4.23, 0.01, 21.42], [-1.42, 1.87, 23.24], [-5.67, 3.95, 23.32], [-5.65, 7.95, 23.32], [-1.4, 6.04, 23.46], [-4.18, 7.86, 25.21], [-2.89, 1.99, 25.28], [-2.76, 5.94, 25.43], [-4.27, 4.1, 25.41], [-1.56, 5.81, 27.51], [-5.74, -0.01, 27.13], [-5.79, 4.12, 27.22], [-1.55, 2.07, 27.36], [-7.09, 1.66, 7.02], [-0.38, 3.82, 7.68], [-0.4, 7.75, 7.75], [-7.32, 5.89, 7.17], [-9.87, 7.71, 9.24], [-8.45, 1.78, 9.19], [-8.46, 5.79, 9.27], [-9.86, 3.87, 9.41], [-7.05, 5.73, 11.22], [-0.02, 7.84, 11.34], [-0.02, 3.8, 11.34], [-7.09, 1.89, 11.37], [-9.86, 3.74, 13.23], [-8.45, 5.83, 13.32], [-8.45, 1.82, 13.32], [-9.86, 7.92, 13.4], [-7.04, 1.76, 15.24], [0.0, 3.85, 15.32], [0.0, 7.86, 15.32], [-7.04, 5.95, 15.41], [-9.86, 7.8, 17.24], [-8.45, 1.87, 17.33], [-8.45, 5.89, 17.33], [-9.86, 3.97, 17.41], [-7.04, 5.83, 19.25], [0.0, 7.92, 19.33], [0.0, 3.91, 19.33], [-7.04, 1.99, 19.42], [-9.86, 3.85, 21.25], [-8.45, 5.94, 21.34], [-8.45, 1.93, 21.34], [-9.86, 0.01, 21.42], [-7.07, 1.85, 23.3], [-11.25, 3.94, 23.35], [-0.01, 7.98, 23.33], [-7.06, 6.05, 23.43], [-9.87, 7.93, 25.25], [-8.37, 1.97, 25.51], [-8.46, 6.02, 25.36], [-9.8, 4.06, 25.43], [-7.27, 6.0, 27.36], [-0.24, 7.94, 27.14], [-0.13, 3.93, 27.12], [-7.02, 2.12, 27.68], [-9.51, 4.67, 46.76], [-5.17, 3.2, 46.4], [-9.26, 1.66, 45.59], [-7.65, 3.52, 45.74], [-4.9, 1.65, 45.83], [-6.58, 1.2, 45.6], [-0.96, 1.56, 45.13], [-10.6, 1.8, 44.53], [-7.96, 7.67, 44.42], [-9.63, 5.88, 44.35], [-10.72, 3.39, 44.01], [-7.75, 3.56, 43.31], [-10.05, 0.78, 43.26], [-7.01, 0.96, 42.62], [-8.25, 6.64, 42.14], [-9.86, 4.71, 42.19], [-7.1, 2.55, 42.08], [-5.47, 2.79, 41.63], [-11.12, 2.84, 41.26], [-1.48, 2.53, 40.85], [-9.85, 0.69, 40.78], [-8.24, 2.59, 40.79], [-1.37, 0.91, 40.39], [-9.94, 4.86, 39.66], [-7.81, 7.52, 39.63], [-5.11, 3.44, 38.89], [-9.51, 1.76, 38.5], [-7.9, 3.66, 38.51], [-5.0, 1.82, 38.43], [-6.63, 1.52, 38.02], [-1.0, 1.52, 37.61], [-10.64, 1.82, 37.19], [-7.9, 7.67, 37.12], [-9.51, 5.77, 37.13], [-10.75, 3.44, 36.73], [-7.8, 3.5, 36.0], [-9.94, 0.85, 35.97], [-7.01, 0.91, 35.24], [-8.23, 6.6, 34.84], [-9.85, 4.69, 34.84], [-7.11, 2.53, 34.77], [-5.46, 2.81, 34.37], [-11.11, 2.82, 33.94], [-1.48, 2.54, 33.53], [-9.88, 0.71, 33.45], [-8.23, 2.6, 33.46], [-1.35, 0.91, 33.08], [-9.9, 4.8, 32.4], [-7.86, 7.57, 32.38], [-5.11, 3.43, 31.59], [-9.37, 1.88, 30.96], [-7.78, 3.74, 31.17], [-4.91, 1.78, 31.17], [-6.51, 1.41, 30.7], [-0.87, 1.73, 30.47], [-10.61, 1.89, 29.75], [-8.05, 7.74, 29.9], [-9.29, 5.62, 30.02], [-10.61, 3.38, 28.94], [-10.14, 0.5, 28.81], [-3.87, 0.66, 46.76], [-10.81, 7.21, 46.4], [-3.63, 5.68, 45.59], [-2.02, 7.53, 45.74], [-10.54, 5.66, 45.83], [-0.94, 5.21, 45.6], [-6.59, 5.57, 45.13], [-4.96, 5.81, 44.53], [-2.32, 3.66, 44.42], [-3.99, 1.87, 44.35], [-5.09, 7.4, 44.01], [-2.11, 7.57, 43.31], [-4.42, 4.79, 43.26], [-1.37, 4.97, 42.62], [-2.62, 2.63, 42.14], [-4.22, 0.7, 42.19], [-1.46, 6.56, 42.08], [-11.11, 6.8, 41.63], [-5.48, 6.85, 41.26], [-7.11, 6.54, 40.85], [-4.22, 4.7, 40.78], [-2.61, 6.6, 40.79], [-7.0, 4.92, 40.39], [-4.31, 0.85, 39.66], [-2.18, 3.51, 39.63], [-10.75, 7.45, 38.89], [-3.87, 5.77, 38.5], [-2.26, 7.67, 38.51], [-10.64, 5.83, 38.43], [-1.0, 5.53, 38.02], [-6.63, 5.53, 37.61], [-5.0, 5.83, 37.19], [-2.26, 3.66, 37.12], [-3.87, 1.76, 37.13], [-5.11, 7.45, 36.73], [-2.17, 7.51, 36.0], [-4.31, 4.86, 35.97], [-1.37, 4.92, 35.24], [-2.6, 2.59, 34.84], [-4.21, 0.68, 34.84], [-1.47, 6.54, 34.77], [-11.1, 6.83, 34.37], [-5.47, 6.83, 33.94], [-7.12, 6.56, 33.54], [-4.24, 4.71, 33.45], [-2.6, 6.61, 33.46], [-7.0, 4.93, 33.09], [-4.23, 0.79, 32.39], [-2.23, 3.53, 32.36], [-10.63, 7.45, 31.55], [-3.71, 5.77, 31.02], [-2.2, 7.74, 31.17], [-10.54, 5.79, 31.16], [-0.9, 5.5, 30.68], [-6.52, 5.8, 30.49], [-4.95, 5.84, 29.81], [-2.34, 3.72, 29.85], [-3.66, 1.66, 30.02], [-4.76, 7.32, 29.04], [-4.61, 4.47, 28.79]], "largest_force_eV_per_A": 0.073}, "notes_on_the_results": {"warnings": ["LaVO₄'s bare levels, and so the dipole, are those of its partly filled plane, and may be far from a real surface's. So may the line-up, where the crystals hardly bond."]}, "run_times": ["structure search with the learned potential PET-MAD and D3 (208 atoms): 742 s on 16 vCPUs (AMD EPYC).", "r²SCAN+rVV10 potentials and edges of a bulk crystal in our DFT code, 2 runs (4 to 24 atoms): 5 to 20 s each on 16 vCPUs (AMD EPYC).", "HSE06 band edges of a bulk crystal in our DFT code (4 atoms): 8 s on 16 vCPUs (AMD EPYC).", "HSE06 band edges of a bulk crystal in our DFT code (24 atoms): 9 s on 60 vCPUs (AMD EPYC).", "r²SCAN+rVV10 relaxation of a slab in our DFT code, 3 runs (88 to 208 atoms): 87 to 623 s each on 16 vCPUs (Intel Xeon).", "r²SCAN+rVV10 single point of a slab in our DFT code, 3 runs (88 to 208 atoms): 46 to 410 s each on 16 vCPUs (AMD EPYC, Intel Xeon)."]}